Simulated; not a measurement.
{"title": "Ordered monolayers of R–COOH (R = phenyl) on bare anatase TiO₂(101)", "method": "Plane-wave PAW DFT in VASP 6.6.1, at 0 K with no vibrations. rev-vdW-DF2 relaxed the structures, and r²SCAN+rVV10, optB88-vdW and BEEF-vdW are single points on those. The three vdW-DFs use VASP's recommended PAW datasets at 500 eV, and r²SCAN+rVV10 harder ones at 600 eV. The single points have real-space projectors, a dipole correction and on a metal a finer mesh of k-points than the relaxations. Smearing is Gaussian, of 0.15 eV on a metal and otherwise 0.03, and energies are extrapolated to none. At each density, rigid molecules with extended chains were packed from random starts, the learned potential PET-MAD-S with D3 relaxed and varied the best of those, and DFT relaxed the lowest few. The free molecule is the lowest of up to four conformers, with its chain extended. A second search on the potential began from the lowest arrangements of the heads and their protons that it had found with ethyl tails.", "known_errors": "This kind of calculation missed our marks against measured monolayers, each of which was compared at its measured density, or else at the one with the lowest energy per molecule. For 33 layers the change of work function was off by 0.5 to 0.6 eV (69 to 87%, by the functional), mostly too negative, which is about as poor as guessing one value. Only 8 of those were measured from a clean face, and there rev-vdW-DF2 was off by 0.4 eV (56%). The tilts of 22 were off by 23° (109%), mostly too large. The thicknesses of 13 were off by 18%, and the densities of 18 by 19%, both mostly too small. The energies are unchecked. A second, harder search of 55 random layers found a packing over 0.1 eV lower for 3 of them, by up to 0.3 eV (16%). It moved their changes of work function, which depend strongly on the packing, by about 0.14 eV (12%) on average, and by up to 1.6 eV. Finer k-points moved 16 layers' energies by at most 0.02 eV (0.3% on average). The layer is a perfect crystal with at most three molecules in its cell, on a flat face. So small a cell can space the heads unevenly, which overstates a layer's crowding. A real layer has disordered chains, domains and pinholes, and may rebuild the face, as thiolates do on Cu, Ag and Au by binding adatoms. The search started from the stated form of the head, with acidic protons free to move, so another form may be lower. No barrier to forming the layer, or to its falling apart, was calculated. The energies leave out the entropy that a gas loses on binding, and any solvent, so they don't by themselves say which density forms. ", "face": {"name": "bare anatase TiO₂(101)", "made": "The slab was cut from the bulk crystal, with 4 corrugated layers, of which the lowest is held. Its back is bare and relaxed. It keeps the lattice constants of r²SCAN+rVV10, and was relaxed again in each layer's own cell."}, "molecule": {"formula": "C₇H₆O₂", "smiles": "OC(=O)c1ccccc1", "R": "phenyl"}, "equation": "R–COOH → RCOO* + H*", "notation": "* marks what is on the face, and a negative energy is downhill from the clean face and the gas. The H* is on one of the face's anions. A tilt is from the face's normal, and the thickness runs from the clean face's highest atom to each molecule's highest, both other than H, and is averaged over the cell's molecules. The change of work function is that of the vacuum level over the face, against that under the slab. It leaves out band bending.", "layers": [{"molecules_per_nm²": 5.17, "area_per_molecule_Å²": 19.3, "molecules_in_the_cell": 2, "k_points": "3×3", "energy_of_the_equation_per_molecule_eV": {"rev-vdW-DF2": -1.33, "r²SCAN+rVV10": -1.52, "optB88-vdW": -1.59, "BEEF-vdW": -0.8}, "energy_per_area_in_rev-vdW-DF2_eV_per_nm²": -6.9, "change_of_work_function_eV": {"rev-vdW-DF2": -2.13, "r²SCAN+rVV10": -2.15, "optB88-vdW": -2.14, "BEEF-vdW": -2.09}, "tilt_of_each_tail_degrees": [15, 15], "thickness_Å": 6.3, "each_molecule's_bonds_to_the_face_Å": ["O–Ti 2.14", "O–Ti 2.04"], "packings_relaxed_with_the_potential": 424, "DFT's_other_packings_above_it_eV_per_molecule": [0.02, 0.12], "notes_on_the_results": {"doubts": ["Protons moved as it relaxed. In each cell the molecules have given 1 to the face, where by the equation they give 2. The values are of the relaxed structure."]}}, {"molecules_per_nm²": 3.45, "area_per_molecule_Å²": 29.0, "molecules_in_the_cell": 2, "k_points": "2×2", "energy_of_the_equation_per_molecule_eV": {"rev-vdW-DF2": -1.55, "r²SCAN+rVV10": -1.76, "optB88-vdW": -1.81, "BEEF-vdW": -1.12}, "energy_per_area_in_rev-vdW-DF2_eV_per_nm²": -5.4, "change_of_work_function_eV": {"rev-vdW-DF2": -1.54, "r²SCAN+rVV10": -1.52, "optB88-vdW": -1.54, "BEEF-vdW": -1.46}, "tilt_of_each_tail_degrees": [45, 32], "thickness_Å": 5.3, "each_molecule's_bonds_to_the_face_Å": ["O–Ti 1.97", "O–Ti 2.04, O–Ti 2.05"], "packings_relaxed_with_the_potential": 433, "DFT's_other_packings_above_it_eV_per_molecule": [0.03, 0.08]}, {"molecules_per_nm²": 2.58, "area_per_molecule_Å²": 38.7, "molecules_in_the_cell": 1, "k_points": "3×3", "energy_of_the_equation_per_molecule_eV": {"rev-vdW-DF2": -1.51, "r²SCAN+rVV10": -1.75, "optB88-vdW": -1.76, "BEEF-vdW": -1.09}, "energy_per_area_in_rev-vdW-DF2_eV_per_nm²": -3.9, "change_of_work_function_eV": {"rev-vdW-DF2": -1.47, "r²SCAN+rVV10": -1.47, "optB88-vdW": -1.48, "BEEF-vdW": -1.4}, "tilt_of_each_tail_degrees": [50], "thickness_Å": 4.5, "each_molecule's_bonds_to_the_face_Å": ["O–Ti 2.07, O–Ti 2.09"], "packings_relaxed_with_the_potential": 195, "DFT's_other_packings_above_it_eV_per_molecule": [0.03, 0.04]}], "between_the_densities": {"molecules_per_nm²_with_the_lowest_energy_per_molecule": {"rev-vdW-DF2": 3.45, "r²SCAN+rVV10": 3.45, "optB88-vdW": 3.45, "BEEF-vdW": 3.45}, "one_density_is_within_0.05_eV_of_the_lowest_in_every_method": true, "energy_of_each_added_molecule_eV": {"from 2.58 to 3.45 per nm²": {"rev-vdW-DF2": -1.7, "r²SCAN+rVV10": -1.8, "optB88-vdW": -1.9, "BEEF-vdW": -1.2}, "from 3.45 to 5.17 per nm²": {"rev-vdW-DF2": -0.9, "r²SCAN+rVV10": -1.0, "optB88-vdW": -1.2, "BEEF-vdW": -0.2}}, "note": "An added molecule's energy is a small difference between two layers, which magnifies their errors several times."}, "structure_of_one_layer": {"molecules_per_nm²": 5.17, "cell_Å": [[1.888, 5.124, 0.0], [-7.55, 0.0, 0.0], [0.0, 0.0, 36.0]], "atoms_Å": ["O -3.78 1.53 1.00 held", "Ti -3.78 3.12 1.88 held", "O -5.66 3.63 1.66 held", "O -3.78 5.08 2.40 held", "Ti -3.78 0.34 2.41 held", "O -3.78 2.17 3.38 held", "O -5.66 5.03 4.48", "Ti 0.00 1.65 5.33", "O -5.66 2.07 5.39", "O 0.00 3.56 5.98", "Ti -5.66 3.93 6.07", "O 0.00 0.63 6.89", "O -5.67 3.55 8.04", "Ti 0.00 0.23 8.83", "O -5.66 0.62 8.93", "O 0.00 2.10 9.55", "Ti -5.66 2.49 9.65", "O -5.66 4.31 10.41", "O -5.67 2.12 11.59", "Ti -5.64 4.01 12.37", "O 0.02 4.41 12.46", "O 0.02 0.73 13.18", "Ti -5.65 1.20 13.23", "O -5.59 2.93 13.93", "O -0.00 1.53 1.00 held", "Ti -0.00 3.12 1.88 held", "O -1.89 3.63 1.66 held", "O -0.00 5.08 2.40 held", "Ti -0.00 0.34 2.41 held", "O -0.00 2.17 3.38 held", "O -1.89 5.03 4.48", "Ti -3.77 1.65 5.32", "O -1.89 2.07 5.40", "O -3.77 3.57 5.98", "Ti -1.89 3.93 6.08", "O -3.77 0.63 6.89", "O -1.89 3.55 8.04", "Ti -3.77 0.23 8.81", "O -1.88 0.63 8.93", "O -3.77 2.11 9.54", "Ti -1.89 2.48 9.68", "O -1.86 4.32 10.42", "O -1.92 2.13 11.62", "Ti -1.89 4.03 12.34", "O -3.76 4.40 12.44", "O -3.77 0.71 13.20", "Ti -1.87 1.14 13.26", "O -1.83 2.94 13.94", "O -3.74 5.65 15.26", "C -3.85 4.78 16.16", "O -4.32 3.57 15.97", "C -3.49 5.07 17.57", "C -3.33 4.02 18.48", "C -3.09 4.28 19.82", "C -3.01 5.60 20.27", "C -3.17 6.64 19.36", "C -3.39 6.39 18.01", "H -3.39 2.99 18.12", "H -2.97 3.45 20.53", "H -2.83 5.81 21.33", "H -3.11 7.67 19.71", "H -3.50 7.20 17.29", "O -1.82 0.57 15.22", "C -2.00 -0.32 16.12", "O -2.54 -1.45 15.94", "C -1.60 -0.01 17.53", "C -1.48 1.30 17.98", "C -1.25 1.55 19.33", "C -1.11 0.51 20.24", "C -1.19 -0.81 19.78", "C -1.44 -1.06 18.44", "H -1.56 2.12 17.26", "H -1.18 2.58 19.68", "H -0.92 0.72 21.29", "H -1.08 -1.64 20.49", "H -1.53 -2.08 18.07", "H -4.76 3.37 15.04", "H -1.26 3.30 14.82"]}, "run_times": ["rev-vdW-DF2 relaxation of a molecule in VASP, with the learned potential PET-MAD-S choosing the steps (15 atoms): 346 s on 32 vCPUs (AMD EPYC).", "single points of a molecule in VASP, in rev-vdW-DF2, optB88-vdW, BEEF-vdW (15 atoms): 244 s on 32 vCPUs (AMD EPYC).", "single points of a molecule in VASP, in r²SCAN+rVV10 (15 atoms): 182 s on 32 vCPUs (AMD EPYC).", "search over packings with the learned potential PET-MAD-S and D3, 12 runs (70 to 102 atoms): 538 to 1,757 s each on 32 vCPUs (AMD EPYC, Intel Xeon).", "rev-vdW-DF2 relaxation in VASP, with the learned potential PET-MAD-S choosing the steps, 12 runs (63 to 102 atoms): 411 to 1,073 s each on 32 vCPUs (AMD EPYC, Intel Xeon).", "rev-vdW-DF2 relaxation in VASP, with the learned potential PET-MAD-S choosing the steps, 3 runs (48 atoms): 684 to 926 s each on 16 vCPUs (AMD EPYC).", "single points in VASP, in rev-vdW-DF2, optB88-vdW, BEEF-vdW, 4 runs (63 to 102 atoms): 420 to 1,101 s each on 32 vCPUs (AMD EPYC, Intel Xeon).", "single points in VASP, in r²SCAN+rVV10, 5 runs (48 to 102 atoms): 974 to 1,774 s each on 32 vCPUs (AMD EPYC).", "single points in VASP, in rev-vdW-DF2, with spin, 3 runs (63 to 102 atoms): 581 to 1,138 s each on 32 vCPUs (AMD EPYC, Intel Xeon).", "single points in VASP, in rev-vdW-DF2, optB88-vdW, BEEF-vdW (48 atoms): 740 s on 16 vCPUs (AMD EPYC).", "search over packings with the learned potential PET-MAD-S and D3, 6 runs (59 to 63 atoms): 293 to 663 s each on 16 vCPUs (AMD EPYC, Intel Xeon)."]}